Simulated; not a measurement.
{"material": "Fd-3m LaRu₂(111) on Pnma BaCl₂(001)", "family": "metals on semiconductors and insulators", "design": {"substrate": "BaCl2", "film": "LaRu2", "fit": 1}, "method": "One abrupt interface between two stoichiometric slabs in vacuum, at 0 K, with the film strained to the substrate. Indices are on the axes of each space group's standard setting. Each crystal was relaxed beforehand in r²SCAN+rVV10 in VASP. The learned potential PET-MAD ranked its faces and endings, and with D3 chose the arrangement, and but for magnetic metals and some other magnets set the film's thinning and inner displacements and each slab's far face, which DFT holds as they are. r²SCAN+rVV10 in our DFT code (PAW, 480 eV, dipole correction) relaxed up to 6 Å on each side of the interface, and the same atoms of each slab alone, for up to three pairs of endings. The values are those of the pair with the highest work of separation less the cost of its two cuts, which is the potential's less what the bare slabs gain in DFT. Band edges are those of the unstrained bulk crystals in HSE06, plus any spin–orbit shift from r²SCAN in VASP, lined up by the atoms' potentials in each slab's middle, and followed to the interface along any field there.", "check_against_measurements": {"summary": "The barriers were compared with published measurements on 249 pairs, whatever face was measured and with a pair's two barriers related by its measured gap, and were 0.45 eV off for electrons and 0.53 for holes (root mean square), with the largest misses on wide gaps. Their differences between two substrates under one metal beat predicting none, though for electrons only narrowly without the gaps of over 5 eV, but those between two metals on one substrate didn't: they were 0.44 eV off against 0.38, though 70% of those measured at 0.2 eV or more had the right sign. The works were compared with those of 62 pairs, mostly from liquid drops on ceramics or glass and then raised by 28% (the median by which the solid metals' calculated surface energies exceed their liquids' measured surface tensions), and were 0.76 J/m² too high on average, most of all on nitrides, SiC and diamond, and their differences were worse than predicting none (1.04 against 0.54 J/m²). The dipole is unchecked. Where two metals' barriers were calculated to differ by 0.65 eV or more, the measured difference was typically a third of that, so a ranking of metals is the calculation's, and may not hold in real contacts. The 25 electron barriers that were calculated at 0.6 eV or less, with 1.5 eV or more for holes, were 0.5 eV too low on average. About a fifth of the library was added after this comparison: most of its magnets, ordered alloys and semimetals, every crystal of over 24 atoms, and those with Pr, Nd or a noble gas. Eleven electron barriers with those metals, seven of them Cr's, were then 0.77 eV off, or 0.43 without Cr on BN, which was 2.2 eV too low. Three more were stopped unfinished.", "properties": {"electron barrier": {"bar": "missed, with an error in a change of substrate of 0.63 eV, against a bar of 0.40 and 1.31 for predicting no change", "least_change_taken_as_resolved": "0.65 eV"}, "hole barrier": {"bar": "missed, with an error in a change of substrate of 0.80 eV, against a bar of 0.40 and 1.71 for predicting no change", "least_change_taken_as_resolved": "0.8 eV"}}, "failed": {"a barrier's change between two metals on one substrate": "an error of 0.44 eV, against a bar of 0.40 and 0.38 for predicting no change", "work of separation": "an error in a change of 1.04 J/m², against a bar of 0.45 and 0.54 for predicting no change"}}, "known_limit": "Against measurements of liquid metals on crystals with a gap, this method's works of separation did worse than predicting no change. They are those of ideal, clean faces, and can be many times the measured ones, above all on diamond, SiC and nitrides.", "warnings": ["Nothing tests how far the two crystals would react in time, or whether this interface could be grown. Other faces, endings or oxygen contents can give very different values."], "substrate": {"formula": "BaCl2", "space_group": "Pnma", "lattice_lengths_A": [7.823, 4.708, 9.422], "face": "(001)", "cells_in_the_ending": 1, "outer_planes_before_relaxing": "Cl, Ba at 0.5 Å, Cl at 1.0 Å, Cl at 2.3 Å", "on_the_relaxed_bare_face": "each element's outermost atom lies at a depth of 0.0 Å for Cl and 0.7 Å for Ba", "hse06_gap_eV": 6.25, "r2scan_rvv10_gap_without_spin_orbit_coupling_eV": 5.46, "spin_orbit_coupling_included": true, "bare_ionisation_energy_eV": 7.24, "bare_electron_affinity_eV": 0.98}, "film": {"formula": "LaRu2", "space_group": "Fd-3m", "lattice_lengths_A": [7.657, 7.657, 7.657], "face": "(111)", "cells_in_the_ending": 1, "outer_planes_before_relaxing": "Ru, La at 0.6 Å, Ru₃ at 2.2 Å", "on_the_relaxed_bare_face": "each element's outermost atom lies at a depth of 0.0 Å for Ru and 0.0 Å for La", "note": "The lattice lengths are the unstrained crystal's, and the bare levels the strained film's.", "bare_work_function_eV": 2.78}, "fit": "3 cells of LaRu₂(111) on 2 of BaCl₂(001), with [11-2] along [1-10], in 73.7 Å² and 102 atoms; the film is strained by +0.4% and −3.7% in the plane and +3.2% along its normal", "values": {"electron_barrier_eV": 1.37, "hole_barrier_eV": 4.88, "work_of_separation_J_per_m2": 0.78, "shortest_distance_across_A": 2.49, "interface_dipole_eV": 0.43}, "standard_errors": {}, "definitions": {"electron_barrier_eV": "The substrate's conduction edge less the Fermi level.", "hole_barrier_eV": "The Fermi level less the substrate's valence edge.", "work_of_separation_J_per_m2": "The energy to part the interface into two relaxed slabs, with the film still strained.", "shortest_distance_across_A": "The shortest distance between an atom of the substrate and one of the film.", "interface_dipole_eV": "How far joining raises the film's levels against the substrate's, from where a common vacuum level puts them."}, "search": ["the learned potential PET-MAD, with D3's dispersion, relaxed 32 placings of 2 pairs of endings, and has a work of separation of 0.95 J/m² for this one", "BaCl₂ ends, before relaxing and in one cell of its face, in Cl, Ba at 0.5 Å, Cl at 1.0 Å, Cl at 2.3 Å", "LaRu₂ ends, before relaxing and in one cell of its face, in Ru, La at 0.6 Å, Ru₃ at 2.2 Å"], "other_endings": ["in the same DFT with LaRu₂ ending in La, Ru₃ at 1.7 Å, which ranks 0.18 J/m² behind: electron barrier 1.17 eV, hole barrier 5.08 eV, dipole −0.06 eV and work of separation 0.66 J/m², with a bare work function of 2.09 eV for LaRu₂ and La–Cl nearest across (its joined cell's furthest atom, of La, moved 0.86 Å)"], "bonding": "shortest distance across 2.49 Å (Ru–Cl, the film's atom first); contacts within 1.17 times their covalent radii and 0.7 Å of both atoms' shortest: Ru–Cl 4.1 per nm² at 2.49–2.73 Å, La–Cl 6.8 per nm² at 2.86–3.40 Å, Ru–Ba 2.7 per nm² at 3.28–3.89 Å", "structure": {"cell_A": [[4.708, 7.823, 0.0], [-4.708, 7.823, 0.0], [0.0, 0.0, 46.08]], "symbols": "Cl Ba Cl Cl Ba Cl Cl Ba Cl Cl Ba Cl Cl Ba Cl Cl Ba Cl Cl Ba Cl Cl Ba Cl Cl Ba Cl Cl Ba Cl Cl Ba Cl Cl Ba Cl Cl Ba Cl Cl Ba Cl Cl Ba Cl Cl Ba Cl La Ru Ru Ru La Ru La Ru Ru Ru La Ru La Ru Ru Ru La Ru La Ru Ru Ru La Ru La Ru Ru Ru La Ru La Ru Ru Ru La Ru La Ru Ru Ru La Ru La Ru Ru Ru La Ru La Ru Ru Ru La Ru", "substrate_atoms": 48, "positions_from_the_learned_potential_A": [[-1.18, 7.71, 7.12], [1.17, 5.92, 7.8], [1.17, 2.83, 7.86], [-1.18, 12.79, 9.43], [-1.19, 9.74, 9.71], [1.17, 7.59, 10.38], [1.18, 3.67, 11.81], [-1.18, 13.68, 12.32], [-1.18, 8.95, 12.79], [1.18, 6.7, 14.09], [1.18, 1.96, 14.56], [-1.18, 11.97, 15.06], [-1.18, 8.05, 16.54], [1.18, 5.88, 17.03], [1.18, 2.79, 17.5], [-1.18, 12.86, 18.81], [-1.18, 9.77, 19.27], [1.23, 7.51, 19.88], [1.13, 3.59, 21.18], [3.54, 5.88, 21.61], [-0.97, 9.0, 22.22], [0.57, 7.07, 24.41], [-3.51, 9.42, 23.78], [-1.62, 12.08, 24.11], [3.53, 7.71, 7.12], [-3.54, 5.92, 7.8], [1.17, 10.65, 7.86], [-1.18, 4.97, 9.43], [3.52, 9.74, 9.71], [-3.54, 7.59, 10.38], [1.18, 11.5, 11.81], [-1.18, 5.86, 12.32], [3.53, 8.95, 12.79], [-3.53, 6.7, 14.09], [1.18, 9.79, 14.56], [-1.18, 4.14, 15.06], [3.53, 8.05, 16.54], [-3.53, 5.88, 17.03], [1.18, 10.61, 17.5], [-1.18, 5.04, 18.81], [3.53, 9.77, 19.27], [-3.58, 7.61, 20.1], [1.27, 11.61, 21.24], [-1.06, 5.93, 21.68], [3.19, 8.7, 22.67], [-3.47, 6.29, 23.83], [1.07, 10.51, 24.22], [-0.82, 3.94, 24.11], [-3.3, 7.84, 38.96], [1.42, 13.27, 37.44], [-0.88, 6.89, 37.39], [3.72, 6.85, 37.4], [-3.28, 8.14, 35.65], [-1.72, 5.57, 35.17], [-0.18, 13.37, 34.54], [-0.15, 5.57, 32.83], [-2.52, 4.33, 32.87], [-2.58, 6.91, 32.81], [-0.19, 13.43, 31.1], [-3.32, 8.25, 30.65], [-1.83, 5.6, 29.94], [2.89, 5.62, 28.31], [-4.05, 6.96, 28.14], [0.6, 12.22, 28.21], [-1.72, 5.75, 26.35], [-0.19, 13.68, 26.04], [1.41, 10.44, 38.96], [1.42, 8.05, 37.44], [-0.88, 1.67, 37.39], [-0.99, 9.46, 37.4], [1.43, 10.75, 35.65], [2.99, 8.17, 35.17], [-0.18, 8.15, 34.54], [-0.15, 0.35, 32.83], [2.19, 6.94, 32.87], [2.12, 9.52, 32.81], [-0.18, 8.17, 31.08], [1.35, 10.81, 30.62], [2.94, 8.17, 29.86], [-1.92, 8.27, 28.28], [0.61, 9.66, 28.26], [0.55, 6.83, 28.28], [2.89, 7.77, 26.24], [-0.26, 8.33, 26.44], [1.41, 5.23, 38.96], [1.42, 2.83, 37.44], [-0.88, 12.1, 37.39], [-0.99, 4.24, 37.4], [1.43, 5.53, 35.65], [-1.72, 10.78, 35.17], [-0.18, 2.94, 34.54], [-0.15, 10.78, 32.83], [-2.52, 9.55, 32.87], [2.12, 4.31, 32.81], [-0.25, 2.96, 31.07], [1.34, 5.58, 30.63], [-1.79, 10.83, 30.05], [2.73, 10.81, 28.18], [0.47, 4.42, 28.32], [0.53, 1.59, 28.21], [-1.9, 11.13, 26.78], [-0.4, 2.93, 26.39]], "relaxed_positions_A": [[-1.18, 7.71, 7.12], [1.17, 5.92, 7.8], [1.17, 2.83, 7.86], [-1.18, 12.79, 9.43], [-1.19, 9.74, 9.71], [1.17, 7.59, 10.38], [1.18, 3.67, 11.81], [-1.18, 13.68, 12.32], [-1.18, 8.95, 12.79], [1.18, 6.7, 14.09], [1.18, 1.96, 14.56], [-1.18, 11.97, 15.06], [-1.18, 8.05, 16.54], [1.18, 5.88, 17.03], [1.18, 2.79, 17.5], [-1.18, 12.86, 18.81], [-1.18, 9.77, 19.27], [1.22, 7.56, 19.83], [1.14, 3.68, 21.0], [3.45, 5.9, 21.67], [-1.18, 8.82, 22.18], [0.89, 7.04, 24.17], [-3.33, 9.08, 24.43], [-1.64, 11.68, 23.83], [3.53, 7.71, 7.12], [-3.54, 5.92, 7.8], [1.17, 10.65, 7.86], [-1.18, 4.97, 9.43], [3.52, 9.74, 9.71], [-3.54, 7.59, 10.38], [1.18, 11.5, 11.81], [-1.18, 5.86, 12.32], [3.53, 8.95, 12.79], [-3.53, 6.7, 14.09], [1.18, 9.79, 14.56], [-1.18, 4.14, 15.06], [3.53, 8.05, 16.54], [-3.53, 5.88, 17.03], [1.18, 10.61, 17.5], [-1.18, 5.04, 18.81], [3.53, 9.77, 19.27], [-3.58, 7.56, 19.81], [1.21, 11.51, 21.07], [-1.04, 5.83, 21.71], [3.56, 8.8, 22.47], [-3.52, 6.03, 23.8], [1.16, 10.3, 23.93], [-0.72, 3.86, 24.12], [-2.92, 8.05, 38.98], [1.8, 13.48, 37.46], [-0.5, 7.1, 37.41], [4.09, 7.06, 37.42], [-2.9, 8.35, 35.67], [-1.34, 5.78, 35.19], [0.19, 13.58, 34.56], [0.23, 5.78, 32.85], [-2.14, 4.55, 32.89], [-2.21, 7.13, 32.83], [0.12, 13.69, 31.18], [-3.06, 8.65, 30.64], [-1.59, 5.97, 29.92], [3.21, 5.88, 28.44], [-3.86, 7.28, 28.17], [1.01, 12.55, 28.21], [-1.53, 5.92, 26.27], [0.06, 13.97, 26.08], [1.79, 10.66, 38.98], [1.8, 8.26, 37.46], [-0.5, 1.88, 37.41], [-0.61, 9.67, 37.42], [1.8, 10.96, 35.67], [3.37, 8.39, 35.19], [0.19, 8.37, 34.56], [0.23, 0.56, 32.85], [2.57, 7.15, 32.89], [2.5, 9.73, 32.83], [0.11, 8.46, 31.12], [1.71, 11.06, 30.58], [3.19, 8.42, 29.92], [-1.63, 8.65, 28.16], [0.88, 9.77, 28.15], [0.71, 7.03, 28.26], [2.96, 7.85, 26.34], [-0.09, 8.43, 26.31], [1.79, 5.44, 38.98], [1.8, 3.05, 37.46], [-0.5, 12.31, 37.41], [-0.61, 4.45, 37.42], [1.8, 5.75, 35.67], [-1.34, 11.0, 35.19], [0.19, 3.15, 34.56], [0.23, 11.0, 32.85], [-2.14, 9.76, 32.89], [2.5, 4.52, 32.83], [0.07, 3.26, 31.11], [1.53, 5.87, 30.65], [-1.39, 11.13, 30.03], [2.9, 11.05, 28.15], [0.84, 4.66, 28.28], [0.89, 1.89, 28.24], [-1.49, 11.5, 26.68], [-0.15, 3.3, 26.48]], "largest_force_eV_per_A": 0.078}, "run_times": ["structure search with the learned potential PET-MAD and D3 (102 atoms): 167 s on 16 vCPUs (Intel Xeon).", "r²SCAN+rVV10 potentials and edges of a bulk crystal in our DFT code (12 atoms): 4 s on 16 vCPUs (AMD EPYC).", "HSE06 band edges of a bulk crystal in our DFT code (12 atoms): 7 s on 16 vCPUs (AMD EPYC).", "r²SCAN+rVV10 relaxation of a slab in our DFT code, 4 runs (48 to 102 atoms): 37 to 887 s each on 16 vCPUs (AMD EPYC).", "r²SCAN+rVV10 single point of a slab in our DFT code, 3 runs (48 to 102 atoms): 43 to 251 s each on 16 vCPUs (AMD EPYC, Intel Xeon).", "r²SCAN+rVV10 relaxation of a slab in our DFT code, 3 runs (54 atoms): 126 to 1,290 s each on 16 vCPUs (AMD EPYC, Intel Xeon).", "r²SCAN+rVV10 single point of a slab in our DFT code, 2 runs (54 atoms): 309 s each on 16 vCPUs (AMD EPYC)."]}